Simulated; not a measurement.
{"series": "Thermal ALD from MoOCl4 and SiHCl3 and then H2", "what_changes": "the film or its face", "about": "These values are gathered from the members' own records, and the series may have further members that aren't given here. A pair of members is compared in the methods that have both. The methods disagree on it if two put it in opposite orders, each by more than any stated margin, and it's otherwise too close to tell if one is within that margin. Signs are counted likewise. A percentage is null where the mean size is within the margin. Agreement between methods doesn't show that they're right.", "quantities": [{"quantity": "the width of the film's window of self-limited growth up to 400 °C, in K (25 for each temperature in it)", "methods_and_checks": ["Our own mean-field simulations of thermal ALD on one face of the film, every 25 °C from 50 to 650 °C, with rate constants from plane-wave DFT: rev-vdW-DF2's structures and vibrations, and each functional's single points. Doses are 10 Pa of the precursor for 2 s and 100 Pa of each co-reactant for 10 s. optB88-vdW is close kin to rev-vdW-DF2, and RPBE has no dispersion, which can give a molecule a false barrier to landing. The model has only the film's own surface and buries free carbon only where a quantity says so, so it can miss the decomposition that ends a real window. It assumes that by-products never return, so that an uphill cycle can run, that a dose of Si or B limits itself, and that just one layer of a compound film can react in a cycle, and mixes freely. It also assumes that H and a co-reactant's own species don't crowd the precursor's, though in DFT's layers they do. Many windows rest on that, so a note gives rev-vdW-DF2's value with shared crowding where it differs. Each cycle has its own list of steps, whose choice can change a carbon-bearing precursor's growth hundreds of times, and decide whether there is any. A full layer can jam, since a step's products need their whole size in it, which can give a false lack of growth. Growth can be very sensitive to those sizes: making one residue 7% smaller cut one cycle's a hundredfold, and giving fragments that differ only in H their own sizes, in place of one, moved some onsets by over 200 K, in several functionals alike. Growth counts as the film's where it's near its composition, the precursor doesn't go on depositing with its residues, and no one foreign solid stays favoured, with over one atom a nm² of its foreign elements on the face, through all the doses (in unlimited growth, the precursor's) of the last cycle, or of most of the last ones where they swing. One usually is after some dose, so a real film may be impure. Growth doesn't count as self-limited where a longer dose of the precursor, or of a co-reactant with Al or Zn, was found to raise the deposit steeply, to several layers. All four functionals put every checked deposition from a halide, a carbonyl or RuO4 too far uphill, by about half of its enthalpy's mean size, so a lack of growth, or etching, may be false even where they agree. This model missed our pass mark against published processes (70% of each outcome right, and temperatures within 50 K, better than guessing their median and 75% in order). So did an earlier version, whose cases guided its changes. It ran at its own doses, on flat faces, and is fitted to no case, but wasn't built blind to any. Growth counted, self-limited or not, at any temperature that the paper tried, unless one foreign solid stayed favoured. The figures are rev-vdW-DF2's. Its new cases are too few for a pass. Of 6 processes that grew the metal, it grew it in 3, but all of those are just old cases with one more dose. In 6 that grew an oxide or a nitride, it grew no metal, but nothing else either. For 7 precursors, its temperatures of decomposition were a mean 219 K from the published ones (42% of the absolute temperature; +162 K with its sign), or 120 K (23%; +40 K) if their carbon can become graphite, against 85 K for guessing their median. Many of the published ones are only upper bounds, and one is disputed. On the old cases, which are no test of the changes, it grew the metal in 19 of the 24 that did (RPBE in 4, and rev-vdW-DF2 in 2 if every adsorbate crowds every other), and wrongly in 3 of the 11 that didn't. It was off by 78 K (16%; +58 K) in 18 lowest reported temperatures of growth, against 47 K for guessing, and by 267 K (50%; +255 K) in 8 of decomposition, or 126 K (24%; +37 K) with graphite, against 86 K. Temperatures outside 50 to 650 °C count as those ends, and without graphite 9 of the 15 precursors didn't decompose below 650 °C. Most of the processes that grew the metal burn the ligands of Ru, Rh or Ir, and none confirms the model's growth from a chloride, or of a silicide or an aluminide. The model also missed our pass mark on published processes for Co, Cu, Ni, Pt, W and four nitrides, with no silicide or aluminide among them. They were listed beforehand, but the model was then changed after runs on closely related cycles, and a few weren't calculated. In rev-vdW-DF2 it grew the metal in 13 of 15 that did (7 if every adsorbate crowds every other, and 4 in RPBE), though two of those were only a Cu precursor's own decomposition. The count stayed at 13 until more of nitrogen's steps were added, which made it 14, but that came after these results had been seen, so the gain is no test. It grew the metal in just 2 of 12 more that had been set aside as poorer tests. It grew a conducting nitride in 2 of 10 that did, and only from 450 °C. Of 28 that gave an oxide, another nitride or nothing, it wrongly grew the conductor in 11 (4 with that crowding), and nothing in 14. With O₂ or O₃ as the only co-reactant, all 12 processes of Co, Cu, Ni and W really gave oxides, but it gave the metal in 7. It was off by a mean 122 K (23% of the absolute temperature; +89 K with its sign) in 11 lowest reported temperatures of growth, most of all on the nitrides, against 79 K for guessing their median. In 11 temperatures of decomposition, many only bounds and none on Cu or Ni, it was off by 264 K (51%; +264 K), or 135 K (26%; +84 K) with graphite, against 66 K. Those figures count as 650 °C the 2 that didn't grow below that, and the 7 that didn't decompose (1 with graphite)."], "members": [{"member": "Mo₃Si(110)", "note": "SiO leaves as fast as its vapour pressure in the model allows at 550 to 650 °C in rev-vdW-DF2; 550 to 650 °C in optB88-vdW. That rate is an upper bound, and the pressure can be several powers of ten off, so any etching, onset or end of growth there is unsure. At 200 °C in rev-vdW-DF2; 200, 300 and 375 °C in optB88-vdW the cycles don't settle, but swing, and their mean is given. Such swings need the model's uniform layer, and may not be real. Up to 400 °C the film is etched as MoOCl3 in only some functionals (275 and 400 °C in rev-vdW-DF2; 225 to 300 °C in optB88-vdW; 75 to 400 °C in RPBE), so that may be their error. Up to 400 °C the film is etched as MoO2Cl2 in only some functionals (375 to 400 °C in optB88-vdW), so that may be their error. In rev-vdW-DF2 at 175 to 400 °C a dose converts or removes nearly all of the main solid in the one layer within reach, so with a deeper reach it might go on. Near or below the simulated amounts of O*, DFT's layers rebuild the face or react, so their saturation is unsure, and a real face may go on reacting.", "rev-vdW-DF2": 0.0, "r²SCAN+rVV10": 0.0, "optB88-vdW": 0.0, "RPBE": 0.0}, {"member": "Mo₅Si₃(110)", "note": "Up to 400 °C the film is etched as MoOCl3 in only some functionals (400 °C in rev-vdW-DF2; 225 and 275 to 400 °C in RPBE), so that may be their error. Up to 400 °C the film is etched as MoCl4 in only some functionals (400 °C in optB88-vdW), so that may be their error. In rev-vdW-DF2 at 400 °C a dose converts or removes nearly all of the main solid in the one layer within reach, so with a deeper reach it might go on. Near or below the simulated amounts of O*, DFT's layers rebuild the face or react, so their saturation is unsure, and a real face may go on reacting.", "rev-vdW-DF2": 0.0, "r²SCAN+rVV10": 0.0, "optB88-vdW": 0.0, "RPBE": 0.0}, {"member": "hexagonal MoSi₂(10-11)", "note": "In rev-vdW-DF2 at 225 to 400 °C a dose converts or removes nearly all of the main solid in the one layer within reach, so with a deeper reach it might go on. Near or below the simulated amounts of Cl* and O*, DFT's layers rebuild the face or react, so their saturation is unsure, and a real face may go on reacting.", "rev-vdW-DF2": 0.0, "r²SCAN+rVV10": 0.0, "optB88-vdW": 0.0, "RPBE": 0.0}, {"member": "tetragonal MoSi₂(110)", "note": "With shared crowding, 0 K. At 400 °C rev-vdW-DF2 favours solid MoO2 after MoOCl4, by 0.55 eV an atom. The model keeps such atoms on top, for another dose to remove, so a real film may be less pure, or that solid. Up to 400 °C the film is etched as MoOCl3 in only some functionals (300 to 400 °C in RPBE), so that may be their error. In rev-vdW-DF2 at 275 to 400 °C a dose converts or removes nearly all of the main solid in the one layer within reach, so with a deeper reach it might go on.", "rev-vdW-DF2": 50.0, "r²SCAN+rVV10": 0.0, "optB88-vdW": 50.0, "RPBE": 0.0}, {"member": "tetragonal MoSi₂(112)", "note": "SiO leaves as fast as its vapour pressure in the model allows at 575 to 650 °C in rev-vdW-DF2; 575 to 650 °C in optB88-vdW. That rate is an upper bound, and the pressure can be several powers of ten off, so any etching, onset or end of growth there is unsure. Up to 400 °C the film is etched as MoOCl3 in only some functionals (175 to 400 °C in RPBE), so that may be their error. Near or below the simulated amounts of Cl* and O*, DFT's layers rebuild the face or react, so their saturation is unsure, and a real face may go on reacting.", "rev-vdW-DF2": 0.0, "r²SCAN+rVV10": 0.0, "optB88-vdW": 0.0, "RPBE": 0.0}], "agreement": {"margin": 25.0, "all methods but RPBE": {"on_each_member's_sign": {"agree": 0, "disagree": 0, "too_close_to_tell": 5}, "on_each_pair's_order": {"agree": 0, "disagree": 0, "too_close_to_tell": 10}}, "all methods": {"on_each_member's_sign": {"agree": 0, "disagree": 0, "too_close_to_tell": 5}, "on_each_pair's_order": {"agree": 0, "disagree": 0, "too_close_to_tell": 10}}, "r²SCAN+rVV10 against rev-vdW-DF2": {"on_each_member's_sign": {"agree": 0, "disagree": 0, "too_close_to_tell": 5}, "on_each_pair's_order": {"agree": 0, "disagree": 0, "too_close_to_tell": 10}, "mean_difference": -10.0, "mean_absolute_difference_as_percent_of_the_mean_size": null, "mean_absolute_difference_in_changes_between_members_as_percent_of_their_mean_size": null}, "optB88-vdW against rev-vdW-DF2": {"on_each_member's_sign": {"agree": 1, "disagree": 0, "too_close_to_tell": 4}, "on_each_pair's_order": {"agree": 4, "disagree": 0, "too_close_to_tell": 6}, "mean_difference": 0.0, "mean_absolute_difference_as_percent_of_the_mean_size": null, "mean_absolute_difference_in_changes_between_members_as_percent_of_their_mean_size": null}, "RPBE against rev-vdW-DF2": {"on_each_member's_sign": {"agree": 0, "disagree": 0, "too_close_to_tell": 5}, "on_each_pair's_order": {"agree": 0, "disagree": 0, "too_close_to_tell": 10}, "mean_difference": -10.0, "mean_absolute_difference_as_percent_of_the_mean_size": null, "mean_absolute_difference_in_changes_between_members_as_percent_of_their_mean_size": null}}}]}